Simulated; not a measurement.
{"property": "structure and energy of a dislocation's core", "host": "AlAs", "host_structure": "zinc-blende", "dislocation": "perfect screw dislocation", "burgers_vector": "1/2⟨110⟩, 4.02 Å long", "line": "⟨110⟩", "form": "first core: a bonding that the learned potential proposed, split or spread over 8 Å; second core: a bonding that the learned potential proposed, split or spread over 12 Å", "series": "The perfect screw dislocation by host and by form, and the dislocations of AlAs.", "cell": "A periodic cell of 288 atoms, 8.0 Å long along the line, has two straight dislocations of opposite sign. Each lies 19 Å from the nearest other, and the cell was strained to cancel its mean stress, except along the line. They were begun undissociated, and the cell is too small for widely split partials.", "method": "Plane-wave PAW DFT, at 0 K, with no vibrations or spin–orbit coupling. Every run has a cutoff of 330 eV (the middle of its fade, and below the program's default for many elements), with the DFT code's larger frozen core for As, and Gaussian smearing of 0.01 eV. r²SCAN relaxed the structures, at its own lattice. The values in HSE06 and a dielectric-dependent r²SCAN hybrid (12.1% exact exchange, which is 1/ε∞ in r²SCAN) are single points on those. Each supercell's energy follows the DFT code's search for lower electronic states, magnetic ones included. Forces are under 0.005 eV/Å on a 1×1×2 k-mesh that is shifted by a quarter step. The final energies and bands are on Γ-centred meshes, of 1×1×6 in r²SCAN, and 1×1×4 in HSE06 and the dielectric-dependent r²SCAN hybrid.", "search": "Classical potentials, fitted to other crystals of this sort or to this one, relaxed 7580 starts from elasticity, some after heating. DFT relaxed 2 of their low or well-known forms. It also relaxed 3 from further searches in this crystal or its relatives, by DFT or with a potential's help. The learned potential PET-MAD then relaxed 480 random leaps from the lowest, and DFT relaxed 2 of its other forms. Only neutral, stoichiometric cells of this period were tried.", "definition": "Energies are for each Å of one dislocation, as the mean of the two. The excess is over the same atoms in the perfect crystal, and depends on this cell. The core's energy is that less the array's anisotropic elastic energy, such that a lone dipole of width d along x has 2 E_core + 2 K ln(d/b). So it depends on the choice of b as the core's radius. The excess volume is the cell's over the crystal's for the same atoms, at the crystal's length along the line. Forms are compared by the core's energy, with r²SCAN's elastic energies in every method.", "known_errors": "This kind of calculation missed its check against measurements. Only 4 of 11 HSE06 level depths were within a factor of 1.5 (median error 61%), and those of partials in CdTe, ZnSe and GaN, which charge each other in these cells, were 680–850% too deep. r²SCAN matched 9 of 11 imaged forms, no better than guessing, missing AlN's edge and GaN's mixed core. Two spacings in CdTe were 1% and 11% too wide. Energies and bond lengths are unchecked. For the lowest forms of 12 partials and Lomer dislocations, a cell with 1.8 times the atoms changed the core's energy by 0.005 eV/Å (2%) on average, and the array's HSE06 gap by 0.05 eV (5%). Split and metallic cores can change several times as much. In 19 random cases, twice as many leaps from another seed found a lower form twice, by up to 0.015 eV/Å (4%), and once missed the first search's, by 0.07 eV/Å (12%). In 58 tests of r²SCAN, PBEsol and RPBE on small cells, these settings gave forces within 0.5% of those at 600 eV with the default cores.", "doubts": ["Some of these results are doubtful; see the notes after them."], "excess_energy_eV_per_ang": {"r²SCAN": 0.788, "HSE06": 0.763, "dielectric-dependent r²SCAN hybrid": 0.814}, "agreement": "They span 0.051 eV/Å, or 6% of their mean size.", "in_r²SCAN": {"core_energy_eV_per_ang": 0.426, "elastic_energy_eV_per_ang": 0.362, "prefactor_K_eV_per_ang": 0.336, "excess_volume_ang3_per_ang": 2.5, "crystal": {"lattice_ang": {"a": 5.68}, "stiffness_GPa": {"C11": 116, "C12": 55, "C44": 58}}}, "forms": {"energy_over_r²SCAN's_lowest_form_eV_per_ang": {"first core: a bonding that the learned potential proposed, split or spread over 8 Å; second core: a bonding that the learned potential proposed, split or spread over 12 Å": {"r²SCAN": 0.0, "HSE06": 0.0, "dielectric-dependent r²SCAN hybrid": 0.0}, "shuffle set, in the middle of a six-membered ring (rings as seen along the line)": {"r²SCAN": 0.019, "HSE06": 0.032, "dielectric-dependent r²SCAN hybrid": 0.02}, "glide set, reconstructed with a double period": {"r²SCAN": 0.047, "HSE06": 0.058, "dielectric-dependent r²SCAN hybrid": 0.053}}, "agreement": "No method puts another form more than 0.005 eV/Å below r²SCAN's lowest.", "caution": "Some of these results are doubtful; see the notes after them.", "notes_on_the_results": {"caution": ["The forms' two cores ended from 19 to 21 Å apart along x. The elastic term makes up for that only roughly: one 60° core of Si differed by 0.06 eV/Å (18%) between 17 and 21 Å."]}}, "Kohn_Sham_levels": {"about": "In eV above the perfect crystal's valence edge, as the potential at the atoms farthest from the cores places it, and at the mesh's k-points. Each lowest_empty_level includes any fall that r²SCAN finds on a mesh with 3×3 points across the line, which catches valleys away from Γ. They include the shifts from the array's strain. Where has_gap is false, bands overlap or are partly filled. bands has up to four filled and four empty ones that reach into the gap (in a magnetic cell each is one spin's), each as its lowest and highest level, its filling, and at its end nearest mid-gap its shares within 2.3 bonds of the first core and the second core (where an even spread gives 0.12).", "r²SCAN": {"crystal's_gap": 1.81, "highest_filled_level": 0.62, "lowest_empty_level": 1.52, "has_gap": true}, "HSE06": {"crystal's_gap": 2.09, "highest_filled_level": 0.61, "lowest_empty_level": 1.95, "has_gap": true, "bands": [[-0.12, 0.1, 1.0, 0.2, 0.08], [-0.1, 0.16, 1.0, 0.55, 0.04], [0.19, 0.47, 1.0, 0.87, 0.0], [0.31, 0.61, 1.0, 0.0, 0.72], [1.95, 2.09, 0.0, 0.0, 0.62]]}, "dielectric-dependent r²SCAN hybrid": {"crystal's_gap": 2.35, "highest_filled_level": 0.65, "lowest_empty_level": 2.09, "has_gap": true}}, "structure_in_r²SCAN": {"about": "z is along the line, and y normal to {111}. The atoms nearest to a core are given as element, x, y and z in Å from its middle, and Löwdin charge in e (less the cell's mean). Atoms count as bonded within 1.2 times the crystal's bond, and like ones that share no unlike neighbour within 1.22 times their covalent radii's sum and 1.4 bonds (1.5 if both lack a neighbour).", "cell_ang": [[21.51, -19.69, 1.81], [20.43, 19.69, -1.87], [0.0, 0.0, 8.03]], "first core": {"period_ang": 8.03, "in_8.03_ang_of_line": {"rings_of_3_4_5_or_7_atoms": {"5": 6}, "atoms_without_their_four_usual_neighbours": {"Al bonded to 1 Al and 3 As": 2, "As bonded to 3 Al and 1 As": 2}}, "shortest_and_longest_bonds_ang": {"Al–As": [2.41, 2.58], "As–As": [2.52, 2.52], "Al–Al": [2.6, 2.6]}, "least_and_greatest_bond_angle_deg": [86, 129], "least_and_greatest_Voronoi_volume_percent_over_the_crystal's": [-4.7, 8.0], "electron's_potential_energy_around_it_over_the_far_atoms'_eV": -0.01, "atoms": ["Al 0.42 0.17 3.12 0.35", "Al 0.51 0.23 7.40 0.35", "As -0.42 -0.65 5.29 -0.35", "As -0.90 -0.60 1.19 -0.36", "Al -2.60 0.48 4.88 0.17", "As 2.60 -0.85 2.74 -0.16", "As 2.60 -0.86 0.22 -0.17", "As 0.84 2.62 3.09 -0.37", "As 0.86 2.65 7.13 -0.37", "Al -2.78 0.50 2.28 0.16", "Al -0.87 -3.07 5.00 0.37", "Al -0.97 -3.07 0.99 0.37", "Al -0.32 3.52 1.14 0.36", "Al -0.28 3.53 5.14 0.36", "As -2.65 2.81 1.43 -0.36", "As -2.60 2.86 5.44 -0.35", "As 0.22 -3.95 7.08 -0.35", "As 0.21 -3.97 3.00 -0.36", "Al 2.56 -3.23 7.42 0.35", "Al 2.55 -3.28 3.19 0.34", "Al 3.19 3.36 2.67 0.36", "Al 3.22 3.34 6.69 0.37", "As -4.63 -0.52 5.95 -0.36"]}, "second core": {"period_ang": 8.03, "in_8.03_ang_of_line": {"rings_of_3_4_5_or_7_atoms": {"5": 6}, "atoms_without_their_four_usual_neighbours": {"Al bonded to 1 Al and 3 As": 2, "As bonded to 3 Al and 1 As": 2}}, "shortest_and_longest_bonds_ang": {"Al–As": [2.41, 2.57], "As–As": [2.53, 2.53], "Al–Al": [2.57, 2.57]}, "least_and_greatest_bond_angle_deg": [85, 128], "least_and_greatest_Voronoi_volume_percent_over_the_crystal's": [-4.4, 8.1], "electron's_potential_energy_around_it_over_the_far_atoms'_eV": 0.01, "atoms": ["Al -0.63 0.27 0.73 0.37", "Al -0.87 0.37 4.72 0.37", "As 1.37 -0.55 4.71 -0.36", "As 1.71 -0.58 0.68 -0.36", "As -1.83 -0.51 6.76 -0.36", "As -1.97 -0.47 2.70 -0.36", "Al 2.63 0.29 2.80 0.34", "Al 2.71 0.28 6.60 0.35", "As -0.49 2.76 0.78 -0.37", "As -0.52 2.82 4.79 -0.37", "Al 1.28 -3.02 4.79 0.36", "Al 1.37 -3.03 0.77 0.37", "Al -2.18 -2.92 2.98 0.37", "Al -2.17 -2.94 7.02 0.37", "As -0.99 -3.79 0.96 -0.36", "As -1.05 -3.80 4.97 -0.35", "Al -3.94 0.61 7.21 0.16", "Al 1.84 3.55 0.94 0.36", "Al 1.83 3.56 4.96 0.36", "Al -1.65 3.66 2.75 0.36", "Al -1.62 3.69 6.80 0.36", "Al -4.01 0.58 1.75 0.16", "As 3.04 2.70 6.98 -0.37", "As 3.02 2.73 2.98 -0.37", "As 2.45 -3.90 6.74 -0.36", "As 2.43 -3.92 2.78 -0.36"]}}, "notes_on_the_results": {"doubts": ["A core is split or spread over 12 Å, so its parts lie nearer to the other dislocation than its middle does, and its energy depends on this cell more than a compact one's.", "The lowest form here is split into two 30° partials, more widely at one core than at the other, and its energy is their mean. "]}, "run_times": ["r²SCAN relaxations of a clean dipole's atoms and cell, in the DFT code, 5 runs (288 atoms): 735 to 1,803 s each on 16 vCPUs (Intel Xeon).", "r²SCAN band edges of a clean dipole, in the DFT code (288 atoms): 100 s on 16 vCPUs (AMD EPYC).", "r²SCAN band edges of a clean dipole, in the DFT code, 2 runs (288 atoms): 7 to 21 s each on one H100.", "r²SCAN single point of a clean dipole, with a search for lower electronic states, in the DFT code (288 atoms): 942 s on 16 vCPUs (Intel Xeon).", "HSE06 single point of a clean dipole, with a search for lower electronic states, in the DFT code (288 atoms): 1,459 s on 60 vCPUs (Intel Xeon).", "dielectric-dependent r²SCAN hybrid single point of a clean dipole, with a search for lower electronic states, in the DFT code (288 atoms): 3,989 s on 60 vCPUs (Intel Xeon).", "a search for other forms of the cores, with the learned potential PET-MAD, 3 runs (288 atoms): 442 to 623 s each on 16 vCPUs (AMD EPYC, Intel Xeon).", "r²SCAN single point of the perfect supercell, with a search for lower electronic states, in the DFT code (288 atoms): 151 s on 16 vCPUs (AMD EPYC).", "HSE06 single point of the perfect supercell, with a search for lower electronic states, in the DFT code (288 atoms): 22 s on one H200.", "dielectric-dependent r²SCAN hybrid single point of the perfect supercell, with a search for lower electronic states, in the DFT code (288 atoms): 31 s on one H200."]}